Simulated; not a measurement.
{"series": "NH₂ replaced by F, on β-Si₃N₄(0001) with 6.0 NH₂ and 6.0 NH per nm²", "what_changes": "the coverage", "about": "These values are gathered from the members' own records, and the series may have further members that aren't given here. A pair of members is compared in the methods that have both. The methods disagree on it if two put it in opposite orders, each by more than any stated margin, and it's otherwise too close to tell if one is within that margin. Signs are counted likewise. A percentage is null where the mean size is within the margin. Agreement between methods doesn't show that they're right.", "quantities": [{"quantity": "the mean energy of NH₂(surface) + HF(g) → F(surface) + NH₃(g), in eV", "methods_and_checks": ["r²SCAN+rVV10, on the lowest structures that a search on learned potentials and DFT's relaxations found. A mean or a change counts from the starting surface. RPBE, rev-vdW-DF2 and HSE06 are single points on the r²SCAN+rVV10 structures and lattice, and of those only rev-vdW-DF2 has dispersion. The cell keeps the untreated lattice, so a modified layer can be strained. Energies have no zero-point, thermal or spin–orbit terms, and none is a barrier. These values haven't been checked against measurements."], "members": [{"member": "0.7 per nm², or 1/3 for each (1×1) cell of the unreconstructed face", "note": "The added atoms lie on the surface, and break none of its back bonds.", "r²SCAN+rVV10": -1.04, "RPBE": -1.14, "rev-vdW-DF2": -0.94, "HSE06": -1.06}, {"member": "2.0 per nm², or 1 for each (1×1) cell of the unreconstructed face", "note": "The added atoms lie on the surface, and break none of its back bonds.", "r²SCAN+rVV10": -1.08, "RPBE": -1.18, "rev-vdW-DF2": -1.0, "HSE06": -1.1}, {"member": "4.0 per nm², or 2 for each (1×1) cell of the unreconstructed face", "note": "The added atoms lie on the surface, and break none of its back bonds.", "r²SCAN+rVV10": -1.05, "RPBE": -1.14, "rev-vdW-DF2": -0.96, "HSE06": -1.07}, {"member": "6.0 per nm², or 3 for each (1×1) cell of the unreconstructed face", "note": "The added atoms lie on the surface, and break none of its back bonds.", "r²SCAN+rVV10": -1.01, "RPBE": -1.09, "rev-vdW-DF2": -0.92, "HSE06": -1.02}], "agreement": {"margin": 0.03, "all methods": {"on_each_member's_sign": {"agree": 4, "disagree": 0}, "on_each_pair's_order": {"agree": 3, "disagree": 0, "too_close_to_tell": 3}}, "RPBE against r²SCAN+rVV10": {"on_each_member's_sign": {"agree": 4, "disagree": 0}, "on_each_pair's_order": {"agree": 3, "disagree": 0, "too_close_to_tell": 3}, "mean_difference": -0.0925, "mean_absolute_difference_as_percent_of_the_mean_size": 8.9, "mean_absolute_difference_in_changes_between_members_as_percent_of_their_mean_size": 31.8}, "rev-vdW-DF2 against r²SCAN+rVV10": {"on_each_member's_sign": {"agree": 4, "disagree": 0}, "on_each_pair's_order": {"agree": 3, "disagree": 0, "too_close_to_tell": 3}, "mean_difference": 0.09, "mean_absolute_difference_as_percent_of_the_mean_size": 8.6, "mean_absolute_difference_in_changes_between_members_as_percent_of_their_mean_size": 27.3}, "HSE06 against r²SCAN+rVV10": {"on_each_member's_sign": {"agree": 4, "disagree": 0}, "on_each_pair's_order": {"agree": 3, "disagree": 0, "too_close_to_tell": 3}, "mean_difference": -0.0175, "mean_absolute_difference_as_percent_of_the_mean_size": 1.7, "mean_absolute_difference_in_changes_between_members_as_percent_of_their_mean_size": 13.6}}}, {"quantity": "the rise of the vacuum level over the slab's inside, in eV", "methods_and_checks": ["r²SCAN+rVV10, on the lowest structures that a search on learned potentials and DFT's relaxations found. A mean or a change counts from the starting surface. RPBE, rev-vdW-DF2 and HSE06 are single points on the r²SCAN+rVV10 structures and lattice, and of those only rev-vdW-DF2 has dispersion. The cell keeps the untreated lattice, so a modified layer can be strained. Energies have no zero-point, thermal or spin–orbit terms, and none is a barrier. These values haven't been checked against measurements."], "members": [{"member": "0.7 per nm², or 1/3 for each (1×1) cell of the unreconstructed face", "r²SCAN+rVV10": 0.18, "RPBE": 0.17, "rev-vdW-DF2": 0.17, "HSE06": 0.19}, {"member": "2.0 per nm², or 1 for each (1×1) cell of the unreconstructed face", "r²SCAN+rVV10": 0.55, "RPBE": 0.54, "rev-vdW-DF2": 0.54, "HSE06": 0.58}, {"member": "4.0 per nm², or 2 for each (1×1) cell of the unreconstructed face", "r²SCAN+rVV10": 1.23, "RPBE": 1.19, "rev-vdW-DF2": 1.19, "HSE06": 1.27}, {"member": "6.0 per nm², or 3 for each (1×1) cell of the unreconstructed face", "r²SCAN+rVV10": 2.04, "RPBE": 1.97, "rev-vdW-DF2": 1.98, "HSE06": 2.11}], "agreement": {"margin": 0.03, "all methods": {"on_each_member's_sign": {"agree": 4, "disagree": 0}, "on_each_pair's_order": {"agree": 6, "disagree": 0}}, "RPBE against r²SCAN+rVV10": {"on_each_member's_sign": {"agree": 4, "disagree": 0}, "on_each_pair's_order": {"agree": 6, "disagree": 0}, "mean_difference": -0.0325, "mean_absolute_difference_as_percent_of_the_mean_size": 3.3, "mean_absolute_difference_in_changes_between_members_as_percent_of_their_mean_size": 3.4}, "rev-vdW-DF2 against r²SCAN+rVV10": {"on_each_member's_sign": {"agree": 4, "disagree": 0}, "on_each_pair's_order": {"agree": 6, "disagree": 0}, "mean_difference": -0.03, "mean_absolute_difference_as_percent_of_the_mean_size": 3.0, "mean_absolute_difference_in_changes_between_members_as_percent_of_their_mean_size": 2.9}, "HSE06 against r²SCAN+rVV10": {"on_each_member's_sign": {"agree": 4, "disagree": 0}, "on_each_pair's_order": {"agree": 6, "disagree": 0}, "mean_difference": 0.0375, "mean_absolute_difference_as_percent_of_the_mean_size": 3.7, "mean_absolute_difference_in_changes_between_members_as_percent_of_their_mean_size": 3.0}}}, {"quantity": "the energy to take off SiF₄(g), in eV", "methods_and_checks": ["r²SCAN+rVV10. Each value is one local removal from the lowest structure that a search found, with ligands from within 5 Å. What stays behind was only relaxed, so a value is an upper bound, and can jump by several eV between members with the atom that was within reach and how well its hole heals. All the methods share those structures, so their agreement doesn't make such a jump a trend in etching. None has been checked against a measurement. RPBE, rev-vdW-DF2 and HSE06 are single points on the r²SCAN+rVV10 structures and lattice, and of those only rev-vdW-DF2 has dispersion. The cell keeps the untreated lattice, so a modified layer can be strained. Energies have no zero-point, thermal or spin–orbit terms, and none is a barrier."], "members": [{"member": "4.0 per nm², or 2 for each (1×1) cell of the unreconstructed face", "note": "Bonds cut: 4 Si–N and 4 Si–F. It had none of its 4 ligands, and took 4 from other atoms.", "r²SCAN+rVV10": 12.9, "RPBE": 10.17, "rev-vdW-DF2": 11.82, "HSE06": 12.27}, {"member": "6.0 per nm², or 3 for each (1×1) cell of the unreconstructed face", "note": "Bonds cut: 3 Si–N and 3 Si–F. It had 1 of its 4 ligands, and took 3 from other atoms.", "r²SCAN+rVV10": 8.9, "RPBE": 6.67, "rev-vdW-DF2": 8.1, "HSE06": 8.25}], "agreement": {"margin": 0.03, "all methods": {"on_each_member's_sign": {"agree": 2, "disagree": 0}, "on_each_pair's_order": {"agree": 1, "disagree": 0}}, "RPBE against r²SCAN+rVV10": {"on_each_member's_sign": {"agree": 2, "disagree": 0}, "on_each_pair's_order": {"agree": 1, "disagree": 0}, "mean_difference": -2.48, "mean_absolute_difference_as_percent_of_the_mean_size": 22.8, "mean_absolute_difference_in_changes_between_members_as_percent_of_their_mean_size": 12.5}, "rev-vdW-DF2 against r²SCAN+rVV10": {"on_each_member's_sign": {"agree": 2, "disagree": 0}, "on_each_pair's_order": {"agree": 1, "disagree": 0}, "mean_difference": -0.94, "mean_absolute_difference_as_percent_of_the_mean_size": 8.6, "mean_absolute_difference_in_changes_between_members_as_percent_of_their_mean_size": 7.0}, "HSE06 against r²SCAN+rVV10": {"on_each_member's_sign": {"agree": 2, "disagree": 0}, "on_each_pair's_order": {"agree": 1, "disagree": 0}, "mean_difference": -0.64, "mean_absolute_difference_as_percent_of_the_mean_size": 5.9, "mean_absolute_difference_in_changes_between_members_as_percent_of_their_mean_size": 0.5}}}]}